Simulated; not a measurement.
{"formula": "FrAcS2", "space_group": "R-3m", "property": "relaxed structure and formation energy", "method": {"name": "r²SCAN+rVV10", "program": "dft", "known_error": "On compounds with a large volume per atom in our tests, it missed measured formation enthalpies by 0.06 eV per atom and volumes by 1.7% on average."}, "notes": ["A learned potential took the relaxation's first steps, and DFT finished it. No distortion of lower symmetry was looked for, except any that an order of spins or orbitals brings, so the crystal may be unstable against one.", "The values with spin–orbit coupling rest on a further run, with no atom moved. All the others leave it out.", "The hull is built from a list of measured and predicted phases of these elements, in the same method. Most of those were relaxed by a learned potential and then loosely by DFT, which in a few left the potential's cell as it was.", "The formation energy is relative to bcc Fr (a calculated form, as the solid has never been made), fcc Ac and orthorhombic S₈.", "Nearly all the compounds of Fr from which the hull is built are copies of like elements' compounds, so a missing competing phase is likelier than usual.", "The gap in r²SCAN+rVV10 is typically 20 to 30% too narrow, by our tests."], "caution": "Some of these results are doubtful; see the notes after them.", "structure": {"cell": {"a": 4.462, "c": 24.674}, "sites": [["Fr", "3a", 0, 0, 0], ["Ac", "3b", 0, 0, 0.5], ["S", "6c", 0, 0, 0.23]], "relaxed_in": "r²SCAN+rVV10", "before_relaxation": {"source": "a guess, made by putting other elements into another crystal's structure, with its cell estimated from like compounds, by learned potentials and a fit to DFT's volumes", "space_group": "R-3m", "cell": {"a": 4.509, "c": 24.647}, "sites": [["Fr", "3a", 0, 0, 0], ["Ac", "3b", 0, 0, 0.5], ["S", "6c", 0, 0, 0.2322]]}}, "values": {"formation_energy_eV_per_atom": -2.149, "energy_above_hull_meV_per_atom": 0, "band_gap_eV": 2.91, "gap_is_direct": false, "least_direct_gap_eV": 2.99, "density_g_per_cm3": 6.02, "volume_Å3_per_atom": 35.45, "magnetic_order": "none", "formation_energy_with_spin_orbit_eV_per_atom": -2.148, "band_gap_with_spin_orbit_eV": 2.83, "least_direct_gap_with_spin_orbit_eV": 2.83, "dimensions_of_bonding": 3, "is_polar": false, "nearest_neighbours_Å": {"Ac–S": 3.01, "Fr–S": 3.62}, "neighbours": {"Fr": "6 S at 3.62 Å [FrS₆ octahedron, angles 76 to 104°]", "Ac": "6 S at 3.01 Å [AcS₆ octahedron, angles 84 to 96°]", "S": "3 Ac at 3.01 Å and 3 Fr at 3.62 Å"}, "lowest_mixture_of_other_formulas": [{"formula": "Ac2S3", "space_group": "Pnma", "share_of_atoms": 0.625, "formation_energy_eV_per_atom": -2.557, "structure_is_by_analogy": true}, {"formula": "Fr2S", "space_group": "Pnma", "share_of_atoms": 0.375, "formation_energy_eV_per_atom": -1.187, "structure_is_by_analogy": true}], "energy_above_that_mixture_meV_per_atom": -106}, "notes_on_the_results": {"notes": ["Through its 6 S, Ac shares edges with 6 Ac. That count leaves out Fr.", "Another structure of this formula, one built by analogy with a form of CsPrS₂, in space group P6_3/mmc, lies 2 meV per atom below the crystal, which counts as a tie, and has nearly the same volume.", "The relaxed crystal is itself among the listed phases, one built by analogy with a form of CsLaS₂.", "Francium and actinium have no stable isotopes, so this crystal is radioactive.", "No moments survive from a start with parallel spins.", "The band gap is indirect, from a point near k = (0.28, 0, 0.97) to the zone-boundary point k = (0, 0.5, 1). The least direct gap lies at the zone-boundary point k = (0, 0.5, 1). Here k is in the reciprocal axes of the conventional cell."]}, "run_times": {"relaxation_and_ground_state": ["The learned potential PET-MAD, first guess at the structure, which DFT may not use (4 atoms): 10 s on 4 vCPUs (AMD EPYC).", "r²SCAN+rVV10 single point, 2 runs (4 atoms): 7 s (49 k-points) and 23 s (64 k-points, spin-polarised) on 4 vCPUs (Intel Xeon).", "r²SCAN+rVV10 relaxation, 2 runs (4 atoms): 49 s (64 k-points, 7 steps) and 66 s (338 k-points, 3 steps) on 4 vCPUs (Intel Xeon).", "r²SCAN+rVV10 single point with band energies, 3 runs (4 atoms, 64 k-points): from 8 s (bands at 22 k-points) to 11 s (bands at 52 k-points) on 4 vCPUs (Intel Xeon), summing to 29 s.", "r²SCAN+rVV10+SOC single point with band energies (4 atoms, 49 k-points, bands at 9 k-points): 41 s on 4 vCPUs (Intel Xeon).", "Together these used 15 vCPU-minutes."]}}